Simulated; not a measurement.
{"series": "On β-PbF₂(111), one Pb atom takes 1 of a neutral base", "what_changes": "the ligand", "about": "These values are gathered from the members' own records, and the series may have further members that aren't given here. A pair of members is compared in the methods that have both. The methods disagree on it if two put it in opposite orders, each by more than any stated margin, and it's otherwise too close to tell if one is within that margin. Signs are counted likewise. A percentage is null where the mean size is within the margin. Agreement between methods doesn't show that they're right.", "quantities": [{"quantity": "the energy to take up the last ligand, in eV", "methods_and_checks": ["A model of a step in thermal atomic layer etching. Materials and reagents are varied systematically, so this pair needn't be a known or workable etch. Each value is the energy of its equation's right side less the left, so a large positive one is a very unfavourable step. What isn't in square brackets is a gas. Each gas is the one written molecule, though some would condense or form dimers, as those of Al and Ga do strongly. Plane-wave PAW DFT, with no zero-point terms. Learned potentials proposed the structures, r²SCAN+rVV10 converged them, and any other method is a single point on those. RPBE has no dispersion term, so can put a state that dispersion binds, as it does a large adsorbed molecule, far too high. This sort of step hasn't been checked against measurements on surfaces. With two or more ligands on the atom, one search alone can miss a far lower form. "], "members": [{"member": "CO", "note": "[surface] + CO → [Pb with 1 CO]. With 1 CO, 1 of the surface's own F has gone to a new site, and that state's energy includes this, on which the methods can differ much. In r²SCAN+rVV10 the last CO's uptake costs energy. Only forms that hold it on this Pb atom were counted, so that state may be a forced one, whose energy includes the cost of opening the site, or a lower form was missed. The bonds that tie the atom to the surface fall from 7 to 3. By a learned potential, the surface with 1 CO on its Pb atom is metastable by about 1.4 eV. The whole face can rebuild to a lower form. Its own record lists a doubt.", "r²SCAN+rVV10": 1.07, "HSE06-D3(BJ)": 1.5, "rev-vdW-DF2": 1.6, "RPBE": 2.61, "ωB97M-V": 1.23}, {"member": "NH₃", "note": "[surface] + NH₃ → [Pb with 1 NH₃]. The whole face can rebuild to a lower form. Its own record lists a doubt.", "r²SCAN+rVV10": -0.57, "HSE06-D3(BJ)": -0.58, "rev-vdW-DF2": -0.55, "RPBE": -0.36, "ωB97M-V": -0.53}, {"member": "PMe₃", "note": "[surface] + PMe₃ → [Pb with 1 PMe₃]. PMe₃ is trimethylphosphine. The whole face can rebuild to a lower form. Its own record lists a doubt.", "r²SCAN+rVV10": -0.69, "HSE06-D3(BJ)": -0.84, "rev-vdW-DF2": -0.64, "RPBE": -0.16, "ωB97M-V": -0.62}, {"member": "TMEDA", "note": "[surface] + TMEDA → [Pb with 1 TMEDA]. TMEDA is tetramethylethylenediamine. The whole face can rebuild to a lower form. Its own record lists a doubt.", "r²SCAN+rVV10": -1.14, "HSE06-D3(BJ)": -1.14, "rev-vdW-DF2": -0.97, "RPBE": 0.2, "ωB97M-V": -1.1}, {"member": "py", "note": "[surface] + pyridine → [Pb with 1 py]. py is pyridine. The whole face can rebuild to a lower form. Its own record lists a doubt.", "r²SCAN+rVV10": -0.64, "HSE06-D3(BJ)": -0.67, "rev-vdW-DF2": -0.54, "RPBE": 0.12, "ωB97M-V": -0.62}], "agreement": {"margin": 0.03, "all methods but RPBE": {"on_each_member's_sign": {"agree": 5, "disagree": 0}, "on_each_pair's_order": {"agree": 8, "disagree": 0, "too_close_to_tell": 2}}, "all methods": {"on_each_member's_sign": {"agree": 3, "disagree": 2}, "on_each_pair's_order": {"agree": 4, "disagree": 5, "too_close_to_tell": 1}}, "HSE06-D3(BJ) against r²SCAN+rVV10": {"on_each_member's_sign": {"agree": 5, "disagree": 0}, "on_each_pair's_order": {"agree": 10, "disagree": 0}, "mean_difference": 0.048, "mean_absolute_difference_as_percent_of_the_mean_size": 15.1, "mean_absolute_difference_in_changes_between_members_as_percent_of_their_mean_size": 26.2}, "rev-vdW-DF2 against r²SCAN+rVV10": {"on_each_member's_sign": {"agree": 5, "disagree": 0}, "on_each_pair's_order": {"agree": 9, "disagree": 0, "too_close_to_tell": 1}, "mean_difference": 0.174, "mean_absolute_difference_as_percent_of_the_mean_size": 21.2, "mean_absolute_difference_in_changes_between_members_as_percent_of_their_mean_size": 25.1}, "ωB97M-V against r²SCAN+rVV10": {"on_each_member's_sign": {"agree": 5, "disagree": 0}, "on_each_pair's_order": {"agree": 9, "disagree": 0, "too_close_to_tell": 1}, "mean_difference": 0.066, "mean_absolute_difference_as_percent_of_the_mean_size": 8.0, "mean_absolute_difference_in_changes_between_members_as_percent_of_their_mean_size": 6.8}, "RPBE against r²SCAN+rVV10": {"on_each_member's_sign": {"agree": 3, "disagree": 2}, "on_each_pair's_order": {"agree": 5, "disagree": 5}, "mean_difference": 0.876, "mean_absolute_difference_as_percent_of_the_mean_size": 106.6, "mean_absolute_difference_in_changes_between_members_as_percent_of_their_mean_size": 76.4}}}, {"quantity": "the energy for the atom to leave with its ligands, in eV", "methods_and_checks": ["A model of a step in thermal atomic layer etching. Materials and reagents are varied systematically, so this pair needn't be a known or workable etch. Each value is the energy of its equation's right side less the left, so a large positive one is a very unfavourable step. What isn't in square brackets is a gas. Each gas is the one written molecule, though some would condense or form dimers, as those of Al and Ga do strongly. Plane-wave PAW DFT, with no zero-point terms. Learned potentials proposed the structures, r²SCAN+rVV10 converged them, and any other method is a single point on those. RPBE has no dispersion term, so can put a state that dispersion binds, as it does a large adsorbed molecule, far too high. This sort of step hasn't been checked against measurements on surfaces. With two or more ligands on the atom, one search alone can miss a far lower form. "], "members": [{"member": "CO", "note": "[Pb with 1 CO] → [vacancy] + PbF₂(CO). With 1 CO, 1 of the surface's own F has gone to a new site, and that state's energy includes this, on which the methods can differ much. In r²SCAN+rVV10 the last CO's uptake costs energy. Only forms that hold it on this Pb atom were counted, so that state may be a forced one, whose energy includes the cost of opening the site, or a lower form was missed. The bonds that tie the atom to the surface fall from 7 to 3. By a learned potential, the surface with 1 CO on its Pb atom is metastable by about 1.4 eV. The whole face can rebuild to a lower form. Its own record lists a doubt.", "r²SCAN+rVV10": 1.53, "HSE06-D3(BJ)": 1.51, "rev-vdW-DF2": 1.54, "RPBE": 0.27, "ωB97M-V": 1.48}, {"member": "NH₃", "note": "[Pb with 1 NH₃] → [vacancy] + PbF₂(NH₃). The whole face can rebuild to a lower form. Its own record lists a doubt.", "r²SCAN+rVV10": 2.42, "HSE06-D3(BJ)": 2.87, "rev-vdW-DF2": 2.99, "RPBE": 2.65, "ωB97M-V": 2.5}, {"member": "PMe₃", "note": "[Pb with 1 PMe₃] → [vacancy] + PbF₂(PMe₃). The whole face can rebuild to a lower form. Its own record lists a doubt.", "r²SCAN+rVV10": 2.48, "HSE06-D3(BJ)": 3.04, "rev-vdW-DF2": 3.06, "RPBE": 2.51, "ωB97M-V": 2.6}, {"member": "TMEDA", "note": "[Pb with 1 TMEDA] → [vacancy] + PbF₂(TMEDA). The whole face can rebuild to a lower form. Its own record lists a doubt.", "r²SCAN+rVV10": 2.5, "HSE06-D3(BJ)": 2.99, "rev-vdW-DF2": 2.98, "RPBE": 2.03, "ωB97M-V": 2.58}, {"member": "py", "note": "[Pb with 1 py] → [vacancy] + PbF₂(py). The whole face can rebuild to a lower form. Its own record lists a doubt.", "r²SCAN+rVV10": 2.49, "HSE06-D3(BJ)": 2.94, "rev-vdW-DF2": 2.96, "RPBE": 2.22, "ωB97M-V": 2.58}], "agreement": {"margin": 0.03, "all methods but RPBE": {"on_each_member's_sign": {"agree": 5, "disagree": 0}, "on_each_pair's_order": {"agree": 5, "disagree": 0, "too_close_to_tell": 5}}, "all methods": {"on_each_member's_sign": {"agree": 5, "disagree": 0}, "on_each_pair's_order": {"agree": 4, "disagree": 4, "too_close_to_tell": 2}}, "HSE06-D3(BJ) against r²SCAN+rVV10": {"on_each_member's_sign": {"agree": 5, "disagree": 0}, "on_each_pair's_order": {"agree": 7, "disagree": 0, "too_close_to_tell": 3}, "mean_difference": 0.386, "mean_absolute_difference_as_percent_of_the_mean_size": 17.3, "mean_absolute_difference_in_changes_between_members_as_percent_of_their_mean_size": 59.7}, "rev-vdW-DF2 against r²SCAN+rVV10": {"on_each_member's_sign": {"agree": 5, "disagree": 0}, "on_each_pair's_order": {"agree": 5, "disagree": 0, "too_close_to_tell": 5}, "mean_difference": 0.422, "mean_absolute_difference_as_percent_of_the_mean_size": 18.5, "mean_absolute_difference_in_changes_between_members_as_percent_of_their_mean_size": 61.7}, "ωB97M-V against r²SCAN+rVV10": {"on_each_member's_sign": {"agree": 5, "disagree": 0}, "on_each_pair's_order": {"agree": 7, "disagree": 0, "too_close_to_tell": 3}, "mean_difference": 0.064, "mean_absolute_difference_as_percent_of_the_mean_size": 3.7, "mean_absolute_difference_in_changes_between_members_as_percent_of_their_mean_size": 17.4}, "RPBE against r²SCAN+rVV10": {"on_each_member's_sign": {"agree": 5, "disagree": 0}, "on_each_pair's_order": {"agree": 4, "disagree": 3, "too_close_to_tell": 3}, "mean_difference": -0.348, "mean_absolute_difference_as_percent_of_the_mean_size": 19.8, "mean_absolute_difference_in_changes_between_members_as_percent_of_their_mean_size": 173.1}}}, {"quantity": "the energy of the whole removal from this site, in eV", "methods_and_checks": ["A model of a step in thermal atomic layer etching. Materials and reagents are varied systematically, so this pair needn't be a known or workable etch. Each value is the energy of its equation's right side less the left, so a large positive one is a very unfavourable step. What isn't in square brackets is a gas. Each gas is the one written molecule, though some would condense or form dimers, as those of Al and Ga do strongly. Plane-wave PAW DFT, with no zero-point terms. Learned potentials proposed the structures, r²SCAN+rVV10 converged them, and any other method is a single point on those. RPBE has no dispersion term, so can put a state that dispersion binds, as it does a large adsorbed molecule, far too high. This sort of step hasn't been checked against measurements on surfaces. With two or more ligands on the atom, one search alone can miss a far lower form. "], "members": [{"member": "CO", "note": "[surface] + CO → [vacancy] + PbF₂(CO). The whole face can rebuild to a lower form. Its own record lists a doubt.", "r²SCAN+rVV10": 2.6, "HSE06-D3(BJ)": 3.01, "rev-vdW-DF2": 3.13, "RPBE": 2.88, "ωB97M-V": 2.71}, {"member": "NH₃", "note": "[surface] + NH₃ → [vacancy] + PbF₂(NH₃). The whole face can rebuild to a lower form. Its own record lists a doubt.", "r²SCAN+rVV10": 1.85, "HSE06-D3(BJ)": 2.29, "rev-vdW-DF2": 2.44, "RPBE": 2.3, "ωB97M-V": 1.97}, {"member": "PMe₃", "note": "[surface] + PMe₃ → [vacancy] + PbF₂(PMe₃). The whole face can rebuild to a lower form. Its own record lists a doubt.", "r²SCAN+rVV10": 1.79, "HSE06-D3(BJ)": 2.19, "rev-vdW-DF2": 2.41, "RPBE": 2.34, "ωB97M-V": 1.98}, {"member": "TMEDA", "note": "[surface] + TMEDA → [vacancy] + PbF₂(TMEDA). The whole face can rebuild to a lower form. Its own record lists a doubt.", "r²SCAN+rVV10": 1.36, "HSE06-D3(BJ)": 1.85, "rev-vdW-DF2": 2.01, "RPBE": 2.22, "ωB97M-V": 1.48}, {"member": "py", "note": "[surface] + pyridine → [vacancy] + PbF₂(py). The whole face can rebuild to a lower form. Its own record lists a doubt.", "r²SCAN+rVV10": 1.85, "HSE06-D3(BJ)": 2.27, "rev-vdW-DF2": 2.42, "RPBE": 2.34, "ωB97M-V": 1.96}], "agreement": {"margin": 0.03, "all methods but RPBE": {"on_each_member's_sign": {"agree": 5, "disagree": 0}, "on_each_pair's_order": {"agree": 7, "disagree": 0, "too_close_to_tell": 3}}, "all methods": {"on_each_member's_sign": {"agree": 5, "disagree": 0}, "on_each_pair's_order": {"agree": 7, "disagree": 1, "too_close_to_tell": 2}}, "HSE06-D3(BJ) against r²SCAN+rVV10": {"on_each_member's_sign": {"agree": 5, "disagree": 0}, "on_each_pair's_order": {"agree": 9, "disagree": 0, "too_close_to_tell": 1}, "mean_difference": 0.432, "mean_absolute_difference_as_percent_of_the_mean_size": 22.9, "mean_absolute_difference_in_changes_between_members_as_percent_of_their_mean_size": 8.3}, "rev-vdW-DF2 against r²SCAN+rVV10": {"on_each_member's_sign": {"agree": 5, "disagree": 0}, "on_each_pair's_order": {"agree": 7, "disagree": 0, "too_close_to_tell": 3}, "mean_difference": 0.592, "mean_absolute_difference_as_percent_of_the_mean_size": 31.3, "mean_absolute_difference_in_changes_between_members_as_percent_of_their_mean_size": 11.4}, "ωB97M-V against r²SCAN+rVV10": {"on_each_member's_sign": {"agree": 5, "disagree": 0}, "on_each_pair's_order": {"agree": 7, "disagree": 0, "too_close_to_tell": 3}, "mean_difference": 0.13, "mean_absolute_difference_as_percent_of_the_mean_size": 6.9, "mean_absolute_difference_in_changes_between_members_as_percent_of_their_mean_size": 6.7}, "RPBE against r²SCAN+rVV10": {"on_each_member's_sign": {"agree": 5, "disagree": 0}, "on_each_pair's_order": {"agree": 7, "disagree": 1, "too_close_to_tell": 2}, "mean_difference": 0.526, "mean_absolute_difference_as_percent_of_the_mean_size": 27.8, "mean_absolute_difference_in_changes_between_members_as_percent_of_their_mean_size": 49.6}}}, {"quantity": "the energy of the whole removal from the bulk crystal, in eV", "methods_and_checks": ["A model of a step in thermal atomic layer etching. Materials and reagents are varied systematically, so this pair needn't be a known or workable etch. Each value is the energy of its equation's right side less the left, so a large positive one is a very unfavourable step. What isn't in square brackets is a gas. Each gas is the one written molecule, though some would condense or form dimers, as those of Al and Ga do strongly. Plane-wave PAW DFT, with no zero-point terms. Learned potentials proposed the structures, r²SCAN+rVV10 converged them, and any other method is a single point on those. RPBE has no dispersion term, so can put a state that dispersion binds, as it does a large adsorbed molecule, far too high. This sort of step hasn't been checked against measurements on surfaces. With two or more ligands on the atom, one search alone can miss a far lower form. "], "members": [{"member": "CO", "note": "[Pb's share of the crystal] + CO → PbF₂(CO). Its own record lists a doubt.", "r²SCAN+rVV10": 2.33, "HSE06-D3(BJ)": 2.27, "rev-vdW-DF2": 2.1, "RPBE": 1.35, "ωB97M-V": 2.34}, {"member": "NH₃", "note": "[Pb's share of the crystal] + NH₃ → PbF₂(NH₃). Its own record lists a doubt.", "r²SCAN+rVV10": 1.59, "HSE06-D3(BJ)": 1.55, "rev-vdW-DF2": 1.41, "RPBE": 0.76, "ωB97M-V": 1.6}, {"member": "PMe₃", "note": "[Pb's share of the crystal] + PMe₃ → PbF₂(PMe₃). Its own record lists a doubt.", "r²SCAN+rVV10": 1.52, "HSE06-D3(BJ)": 1.45, "rev-vdW-DF2": 1.39, "RPBE": 0.81, "ωB97M-V": 1.61}, {"member": "TMEDA", "note": "[Pb's share of the crystal] + TMEDA → PbF₂(TMEDA). Its own record lists a doubt.", "r²SCAN+rVV10": 1.1, "HSE06-D3(BJ)": 1.11, "rev-vdW-DF2": 0.99, "RPBE": 0.69, "ωB97M-V": 1.11}, {"member": "py", "note": "[Pb's share of the crystal] + pyridine → PbF₂(py). Its own record lists a doubt.", "r²SCAN+rVV10": 1.58, "HSE06-D3(BJ)": 1.53, "rev-vdW-DF2": 1.39, "RPBE": 0.81, "ωB97M-V": 1.59}], "agreement": {"margin": 0.03, "all methods but RPBE": {"on_each_member's_sign": {"agree": 5, "disagree": 0}, "on_each_pair's_order": {"agree": 7, "disagree": 0, "too_close_to_tell": 3}}, "all methods": {"on_each_member's_sign": {"agree": 5, "disagree": 0}, "on_each_pair's_order": {"agree": 7, "disagree": 1, "too_close_to_tell": 2}}, "HSE06-D3(BJ) against r²SCAN+rVV10": {"on_each_member's_sign": {"agree": 5, "disagree": 0}, "on_each_pair's_order": {"agree": 9, "disagree": 0, "too_close_to_tell": 1}, "mean_difference": -0.042, "mean_absolute_difference_as_percent_of_the_mean_size": 2.8, "mean_absolute_difference_in_changes_between_members_as_percent_of_their_mean_size": 7.1}, "rev-vdW-DF2 against r²SCAN+rVV10": {"on_each_member's_sign": {"agree": 5, "disagree": 0}, "on_each_pair's_order": {"agree": 7, "disagree": 0, "too_close_to_tell": 3}, "mean_difference": -0.168, "mean_absolute_difference_as_percent_of_the_mean_size": 10.3, "mean_absolute_difference_in_changes_between_members_as_percent_of_their_mean_size": 11.9}, "ωB97M-V against r²SCAN+rVV10": {"on_each_member's_sign": {"agree": 5, "disagree": 0}, "on_each_pair's_order": {"agree": 7, "disagree": 0, "too_close_to_tell": 3}, "mean_difference": 0.026, "mean_absolute_difference_as_percent_of_the_mean_size": 1.6, "mean_absolute_difference_in_changes_between_members_as_percent_of_their_mean_size": 6.3}, "RPBE against r²SCAN+rVV10": {"on_each_member's_sign": {"agree": 5, "disagree": 0}, "on_each_pair's_order": {"agree": 7, "disagree": 1, "too_close_to_tell": 2}, "mean_difference": -0.74, "mean_absolute_difference_as_percent_of_the_mean_size": 45.6, "mean_absolute_difference_in_changes_between_members_as_percent_of_their_mean_size": 49.8}}}]}